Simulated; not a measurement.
{"property": "ideal tensile strength", "host": "CdSe", "host_structure": "zinc-blende", "load": "tension along [1 1 0]", "series": ["Ideal strengths of zinc-blende CdSe", "The ideal strength of zinc-blende crystals in tension along [1 1 0]"], "definition": "The crystal is stretched along [1 1 0], which is z, with its atoms and the other five stresses relaxed. The x axis is along [0 0 1]. The ideal strength is the first peak of the true stress against the engineering strain, along a path that keeps the cell's periodicity and the symmetry that the load leaves. It is an upper bound for a crystal with no defects, and real ones usually fail far below it.", "method": "r²SCAN, PBEsol and RPBE each relaxed the crystal and followed its own path, in VASP 6.6.1 (a patched build), in a cell of 2 atoms with 4,096 k-points and Gaussian smearing of 0.1 eV. All values are from plane waves to 600 eV and the PAW datasets Cd_GW and Se_GW. Stresses were corrected for the basis's Pulay stress. An optimiser of ours relaxed whatever the load's symmetry leaves free, until what was left should change the stress by about 1% or 0.02 GPa, though a point, even the peak, can be some 6% high where the crystal is about to give way. The highest point was then nudged, within that symmetry, and relaxed again more tightly. A fall of under 2% or 0.03 GPa isn't counted as a peak. The peak is the highest calculated point, so its strain can be off by half a step, and its stress can be about 2% low. HSE06 is a single point at r²SCAN's peak, on 125 k-points. Its stress is the slope of its energy along that path, with r²SCAN's change to the finer mesh added, so it only estimates its own peak. The runs had no spin. r²SCAN's path was tested near its highest stress, and further back if it was unstable there. The test took the phonons by finite displacements (Phonopy), at the 16 wavevectors of a supercell of 32 atoms with 48 k-points, and long waves in every direction from the elastic constants under that stress. It misses instabilities at other wavevectors, and any that has healed by that strain. Wavevectors are in the conventional cell's reciprocal vectors. Gaps are those on the k-mesh. There is no spin–orbit coupling, zero-point motion or temperature.", "known_errors": "On the cases calculated so far, the main method missed its check against published measurements, most of them taken from abstracts or at second hand: the limit in tension should be at least the strength of the best whiskers, nanowires and sheets, and was 2.4 times that at the median of 31 axes. But it was over 10% below in 5, mostly fcc metals along [1 1 0], whose measurements are themselves doubtful. Over all, the order was right in 84% of the pairs whose measurements differ by over 30%. In a sample of cases, a finer k-mesh with less smearing moved most peaks by under 1%, but several metals' by up to 7%. Where a curve pauses, the mesh can also decide whether that pause counts as the first peak, and so change the value severalfold. Single points in a second code, our DFT code, on the same structures gave most peak stresses within 2%, and all over 1 GPa within 6%. Where PBEsol's peak was estimated in the same way as HSE06's, as a test, it missed that functional's own by 1% at the median, but by over 10% in a few cases.", "peak_stress_GPa": {"r2SCAN": 5.09, "PBEsol": 5.24, "RPBE": 5.58, "HSE06": 6.35}, "agreement": "The methods span 1.26 GPa, or 23% of their mean size.", "strain_at_the_peak_percent": {"r2SCAN": 20.0, "PBEsol": 20.0, "RPBE": 27.5}, "how_the_path_ends": {"r2SCAN, PBEsol and RPBE": "The stress passes through a smooth peak."}, "earlier_instability": "In r²SCAN no tested phonon or long wave is clearly unstable at a strain of 17.5%, where the stress is 99% of its highest.", "peak_stress_over_modulus_under_this_load_r2SCAN": 0.117, "unstrained_crystal": {"space_group": "F-43m (216)", "conventional_cell_to_which_the_indices_refer": {"r2SCAN": {"a_ang": 6.13}, "PBEsol": {"a_ang": 6.082}, "RPBE": {"a_ang": 6.284}}, "modulus_under_this_load_from_the_elastic_constants_r2SCAN_GPa": 44, "the_same_from_a_parabola_through_the_path's_first_three_points_r2SCAN_GPa": 44, "structure_r2SCAN": {"cell_ang": [[3.065, -2.167, 2.167], [3.065, 2.167, 2.167], [0.0, 0.0, 4.335]], "atoms_ang": ["Cd 0.000 0.000 0.000", "Se 1.532 0.000 2.167"]}}, "path_r2SCAN": {"columns": ["strain_percent", "stress_GPa", "energy_meV_per_atom", "volume_change_percent", "strain_along_x_percent", "strain_along_y_percent", "the_Cd–Se_bond_that_stretches_most_ang", "gap_eV"], "rows": ["0.0 | 0.0 | 0.0 | 0.0 | 0.0 | 0.0 | 2.654 | 1.03", "1.0 | 0.43 | 0.4 | 0.3 | -0.8 | 0.0 | 2.659 | 0.99", "2.5 | 1.06 | 2.4 | 0.6 | -1.9 | 0.1 | 2.665 | 0.95", "5.0 | 2.03 | 9.1 | 1.1 | -4.1 | 0.3 | 2.678 | 0.88", "7.5 | 2.9 | 19.7 | 1.3 | -6.3 | 0.5 | 2.693 | 0.83", "10.0 | 3.65 | 33.4 | 1.3 | -8.8 | 0.9 | 2.71 | 0.8", "12.5 | 4.27 | 49.5 | 1.0 | -11.4 | 1.3 | 2.729 | 0.8", "15.0 | 4.74 | 67.3 | 0.4 | -14.2 | 1.7 | 2.749 | 0.79", "17.5 | 5.04 | 86.0 | -0.7 | -17.1 | 1.9 | 2.767 | 0.78", "20.0 | 5.09 | 104.7 | -2.4 | -20.3 | 2.1 | 2.783 | 0.76", "22.5 | 4.96 | 122.6 | -4.6 | -23.5 | 1.8 | 2.798 | 0.75"]}, "tests_of_stability_r2SCAN": {"columns": ["strain_percent", "lowest_phonon", "stiffness_of_the_softest_long_wave_GPa"], "rows": ["17.5 | 0.96 THz at q = (0, 0.5, -0.5) | 1.4"]}, "path_PBEsol_strain_percent_and_stress_GPa": "0.0 0.0; 1.0 0.44; 2.5 1.09; 5.0 2.09; 7.5 3.01; 10.0 3.82; 12.5 4.49; 15.0 5.01; 17.5 5.23; 20.0 5.24; 21.2 5.19; 22.5 4.82", "path_RPBE_strain_percent_and_stress_GPa": "0.0 0.0; 1.0 0.41; 2.5 1.0; 5.0 1.92; 7.5 2.74; 10.0 3.46; 12.5 4.06; 15.0 4.55; 17.5 4.92; 20.0 5.2; 22.5 5.39; 25.0 5.51; 27.5 5.58; 30.0 5.54; 32.5 5.41", "at_the_highest_stress_r2SCAN": {"space_group": "Imm2 (44)", "stresses_xx_yy_zz_yz_xz_xy_GPa_tension_positive": [0.01, 0.0, 5.09, 0.0, 0.0, 0.0], "bonds_in_the_cell_with_their_lengths_unstrained_and_here_ang": ["2 Cd–Se: 2.65 to 2.78", "2 Cd–Se: 2.65 to 2.65"], "structure": {"cell_ang": [[2.443, -2.212, 2.601], [2.443, 2.212, 2.601], [0.0, 0.0, 5.201]], "atoms_ang": ["Cd 0.115 0.000 0.000", "Se 1.106 0.000 2.601"]}}, "gaps_there_on_HSE06's_mesh_eV": {"HSE06": 1.16, "r2SCAN": 0.83}, "run_times": ["r²SCAN relaxation of the crystal, in VASP (2 atoms): 182 s on 16 vCPUs (AMD EPYC).", "r²SCAN relaxations along the path, in VASP (2 atoms): 1,100 s on 16 vCPUs (AMD EPYC).", "HSE06 single point at the peak, in VASP (2 atoms): 265 s on 32 vCPUs (AMD EPYC).", "r²SCAN single point at the peak, in VASP (2 atoms): 22 s on 16 vCPUs (AMD EPYC).", "r²SCAN phonons and stiffness of the unstrained crystal, in VASP (32 atoms): 2,410 s on 32 vCPUs (AMD EPYC).", "r²SCAN phonons and stiffness of the strained crystal, in VASP (32 atoms): 2,789 s on 32 vCPUs (AMD EPYC).", "PBEsol relaxation of the crystal, in VASP (2 atoms): 34 s on 16 vCPUs (Intel Xeon).", "PBEsol relaxations along the path, in VASP (2 atoms): 535 s on 16 vCPUs (AMD EPYC).", "RPBE relaxation of the crystal, in VASP (2 atoms): 61 s on 16 vCPUs (AMD EPYC).", "RPBE relaxations along the path, in VASP (2 atoms): 1,064 s on 16 vCPUs (AMD EPYC)."]}